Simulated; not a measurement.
{"material": "P2/c GdTaO₄(001) on F-43m AlAs(110)", "family": "junctions of semiconductors and insulators", "design": {"substrate": "AlAs", "film": "GdTaO4", "fit": 1}, "method": "One abrupt interface between two stoichiometric slabs in vacuum, at 0 K, with the film strained to the substrate. Indices are on the axes of each space group's standard setting. Each crystal was relaxed beforehand in r²SCAN+rVV10 in VASP. The learned potential PET-MAD ranked its faces and endings, and with D3 chose the arrangement, and but for magnetic metals and some other magnets set the film's thinning and inner displacements and each slab's far face, which DFT holds as they are. r²SCAN+rVV10 in our DFT code (PAW, 480 eV, dipole correction) relaxed up to 6 Å on each side of the interface, and the same atoms of each slab alone, for up to three pairs of endings. The values are those of the pair with the highest work of separation less the cost of its two cuts, which is the potential's less what the bare slabs gain in DFT. Band edges are those of the unstrained bulk crystals in HSE06, plus any spin–orbit shift from r²SCAN in VASP, lined up by the atoms' potentials in each slab's middle, and followed to the interface along any field there.", "check_against_measurements": {"summary": "The valence offsets were compared with published measurements on 103 pairs, whatever face was measured, and the conduction offsets on 40, many of them derived from measured gaps. They were 0.91 and 0.93 eV off (root mean square). Half of the valence offsets were within 0.38 eV, but 19 missed by over 1 eV, and the worst by 3.9 eV. Sorted afterwards, those with a face that is said to be made neutral by a partly filled plane, or with a warning of a field, did no better than predicting no change, and those with a gap of over 6 eV were about 1.2 eV off. The work and the dipole are unchecked. About a fifth of the library was added after this comparison: most of its magnets, ordered alloys and semimetals, every crystal of over 24 atoms, and those with Pr, Nd or a noble gas.", "properties": {"valence offset": {"bar": "missed, with a mean error in a change of 0.92 eV, against a bar of 0.35 and 1.76 for predicting no change", "least_change_taken_as_resolved": "0.95 eV"}, "conduction offset": {"bar": "missed, with a mean error in a change of 0.70 eV, against a bar of 0.35 and 1.42 for predicting no change", "least_change_taken_as_resolved": "0.95 eV"}}}, "known_limit": "Where our DFT code holds a lanthanide's 4f shell in the core, it uses pslibrary's PAW files with an added f projector. That projector was set by agreement with VASP, so a repeat in VASP isn't wholly independent. Our DFT code often warns that a k-mesh, which is shifted off Γ, lacks the crystal's symmetry. For 107 bulk crystals with that warning, the HSE06 gaps were within 0.1 eV of VASP's. Its effect on the slabs is untested.", "warnings": ["The 4f electrons of Gd are held in the core, as for a trivalent atom, by pslibrary's PAW files with an added f projector that was set by agreement with VASP.", "Nothing tests how far the two crystals would react in time, or whether this interface could be grown. Other faces, endings or oxygen contents can give very different values."], "caution": "Some of these results are doubtful; see the notes after them.", "substrate": {"formula": "AlAs", "space_group": "F-43m", "lattice_lengths_A": [5.667, 5.667, 5.667], "face": "(110)", "cells_in_the_ending": 1, "outer_planes_before_relaxing": "AlAs, AlAs at 2.0 Å", "on_the_relaxed_bare_face": "each element's outermost atom lies at a depth of 0.0 Å for As and 0.7 Å for Al", "hse06_gap_eV": 1.98, "r2scan_rvv10_gap_without_spin_orbit_coupling_eV": 1.76, "spin_orbit_coupling_included": true, "bare_ionisation_energy_eV": 5.74, "bare_electron_affinity_eV": 3.76}, "film": {"formula": "GdTaO4", "space_group": "P2/c", "lattice_lengths_A": [5.141, 5.462, 5.326], "face": "(001)", "cells_in_the_ending": 1, "outer_planes_before_relaxing": "O, O at 0.5 Å, GdTa at 1.3 Å, O at 2.1 Å (the cut goes through a plane of O₂, and leaves it partly filled, with O)", "on_the_relaxed_bare_face": "each element's outermost atom lies at a depth of 0.0 Å for O, 1.0 Å for Ta and 1.1 Å for Gd", "note": "The lattice lengths are the unstrained crystal's, and the bare levels the strained film's.", "hse06_gap_eV": 5.6, "r2scan_rvv10_gap_without_spin_orbit_coupling_eV": 4.54, "spin_orbit_coupling_included": true, "bare_ionisation_energy_eV": 8.58, "bare_electron_affinity_eV": 2.98}, "fit": "3 cells of GdTaO₄(001) on 4 of AlAs(110), with [010] along [001], in 90.8 Å² and 198 atoms; the film is strained by +3.9% and +3.8% in the plane and −2.4% along its normal", "values": {"valence_offset_eV": -3.67, "conduction_offset_eV": -0.05, "work_of_separation_J_per_m2": 1.21, "shortest_distance_across_A": 1.81, "interface_dipole_eV": -0.83, "alignment": "between types I and II, as the two conduction edges are nearly level"}, "standard_errors": {}, "definitions": {"valence_offset_eV": "The film's valence edge less the substrate's.", "conduction_offset_eV": "The film's conduction edge less the substrate's.", "work_of_separation_J_per_m2": "The energy to part the interface into two relaxed slabs, with the film still strained.", "shortest_distance_across_A": "The shortest distance between an atom of the substrate and one of the film.", "interface_dipole_eV": "How far joining raises the film's levels against the substrate's, from where a common vacuum level puts them."}, "search": ["the learned potential PET-MAD, with D3's dispersion, relaxed 32 placings, and has a work of separation of 1.21 J/m² for this one", "AlAs ends, before relaxing and in one cell of its face, in AlAs, AlAs at 2.0 Å", "GdTaO₄ ends, before relaxing and in one cell of its face, in O, O at 0.5 Å, GdTa at 1.3 Å, O at 2.1 Å (the cut goes through a plane of O₂, and leaves it partly filled, with O)", "the potential has no spin, and was given Y in place of Gd"], "other_endings": [], "bonding": "shortest distance across 1.81 Å (O–Al, the film's atom first); contacts within 1.17 times their covalent radii and 0.7 Å of both atoms' shortest: O–Al 4.4 per nm² at 1.81–1.84 Å, Gd–As 4.4 per nm² at 2.94–3.47 Å, Ta–As 2.2 per nm² at 2.95–3.37 Å", "structure": {"cell_A": [[0.0, 5.667, 0.0], [-16.029, 0.0, 0.0], [0.0, 0.0, 50.4]], "symbols": "Al As Al As Al As Al As Al As Al As Al As Al As Al As Al As Al As Al As Al As Al As Al As Al As Al As Al As Al As Al As Al As Al As Al As Al As Al As Al As Al As Al As Al As Al As Al As Al As Al As Al As Al As Al As O O Gd Ta O O O O Gd Ta O O O O Gd Ta O O O O Gd Ta O O O O Gd Ta O O O O Gd Ta O O O O Gd Ta O O O O Gd Ta O O O O Gd Ta O O O O Gd Ta O O O O Gd Ta O O O O Gd Ta O O O O Gd Ta O O O O Gd Ta O O O O Gd Ta O O O O Gd Ta O O O O Gd Ta O O O O Gd Ta O O O O Gd Ta O O O O Gd Ta O O O O Gd Ta O O", "substrate_atoms": 72, "positions_from_the_learned_potential_A": [[-12.03, 5.24, 8.18], [-10.02, 4.08, 7.5], [-10.02, 2.85, 9.62], [-12.02, 1.43, 9.74], [-12.02, 5.65, 11.74], [-10.02, 4.22, 11.7], [-10.02, 2.83, 13.72], [-12.02, 1.42, 13.72], [-12.02, 0.0, 15.72], [-10.02, 4.25, 15.72], [-10.02, 2.83, 17.73], [-12.02, 1.42, 17.73], [-11.99, 0.01, 19.79], [-10.01, 4.23, 19.76], [-9.97, 2.85, 21.84], [-11.98, 1.34, 21.88], [-12.09, 5.18, 23.67], [-9.76, 4.32, 23.74], [-8.02, 5.24, 8.18], [-6.01, 4.08, 7.5], [-6.01, 2.85, 9.62], [-8.02, 1.43, 9.74], [-8.01, 5.65, 11.74], [-6.01, 4.22, 11.7], [-6.01, 2.83, 13.72], [-8.01, 1.42, 13.72], [-8.01, 0.0, 15.72], [-6.01, 4.25, 15.72], [-6.01, 2.83, 17.73], [-8.01, 1.42, 17.73], [-8.02, 0.03, 19.78], [-6.03, 4.27, 19.76], [-5.99, 2.98, 21.86], [-7.93, 1.51, 21.76], [-7.78, 0.15, 23.78], [-5.95, 4.23, 24.09], [-4.01, 5.24, 8.18], [-2.01, 4.08, 7.5], [-2.0, 2.85, 9.62], [-4.01, 1.43, 9.74], [-4.01, 5.65, 11.74], [-2.0, 4.22, 11.7], [-2.0, 2.83, 13.72], [-4.01, 1.42, 13.72], [-4.01, 0.0, 15.72], [-2.0, 4.25, 15.72], [-2.0, 2.83, 17.73], [-4.01, 1.42, 17.73], [-4.05, 0.01, 19.71], [-2.04, 4.28, 19.65], [-2.07, 2.84, 21.61], [-4.08, 1.48, 21.64], [-3.99, 0.1, 23.61], [-2.17, 4.16, 23.58], [-0.0, 5.24, 8.18], [-14.03, 4.08, 7.5], [-14.02, 2.85, 9.62], [-0.0, 1.43, 9.74], [-16.03, 5.65, 11.74], [-14.02, 4.22, 11.7], [-14.03, 2.83, 13.72], [0.0, 1.42, 13.72], [0.0, 0.0, 15.72], [-14.03, 4.25, 15.72], [-14.03, 2.83, 17.73], [-16.03, 1.42, 17.73], [-16.02, 5.6, 19.66], [-13.99, 4.21, 19.74], [-14.05, 2.66, 21.68], [-0.08, 1.37, 21.56], [-0.12, 5.51, 23.43], [-14.21, 3.96, 23.66], [-8.03, 1.37, 42.9], [-11.54, 4.66, 42.49], [-10.1, 3.13, 41.58], [-12.68, 0.24, 41.71], [-8.8, 4.83, 41.01], [-11.38, 1.27, 40.59], [-8.57, 1.87, 40.3], [-11.29, 3.89, 39.88], [-9.82, 0.09, 39.17], [-12.55, 2.64, 39.15], [-8.38, 3.88, 38.38], [-11.16, 1.94, 37.88], [-8.2, 1.19, 37.86], [-10.93, 4.95, 37.33], [-9.51, 3.07, 36.59], [-12.18, 0.49, 36.59], [-8.08, 4.95, 35.84], [-10.82, 1.17, 35.27], [-13.21, 1.96, 35.33], [-10.61, 3.84, 34.75], [-9.19, 0.06, 34.01], [-11.86, 2.64, 34.01], [-13.1, 3.84, 33.26], [-10.5, 1.95, 32.69], [-12.89, 1.17, 32.75], [-10.29, 4.95, 32.17], [-8.87, 3.07, 31.43], [-11.54, 0.49, 31.43], [-12.78, 4.95, 30.68], [-10.23, 1.19, 30.12], [-12.6, 2.0, 30.12], [-9.95, 3.89, 29.63], [-8.52, 5.67, 28.87], [-11.19, 2.7, 28.88], [-12.3, 4.06, 28.08], [-9.81, 1.86, 27.72], [-12.32, 1.45, 27.51], [-9.62, 4.87, 27.02], [-8.58, 2.93, 26.06], [-10.91, 0.46, 26.47], [-12.28, 5.25, 25.5], [-10.21, 1.54, 25.22], [-13.37, 1.37, 42.9], [-0.86, 4.66, 42.49], [-15.45, 3.13, 41.58], [-1.99, 0.24, 41.71], [-14.14, 4.83, 41.01], [-0.69, 1.27, 40.59], [-13.91, 1.87, 40.3], [-0.6, 3.89, 39.88], [-15.16, 0.09, 39.17], [-1.87, 2.64, 39.15], [-13.73, 3.88, 38.38], [-0.48, 1.94, 37.88], [-13.54, 1.19, 37.86], [-0.25, 4.95, 37.33], [-14.85, 3.07, 36.59], [-1.5, 0.49, 36.59], [-13.43, 4.95, 35.84], [-0.14, 1.17, 35.27], [-2.52, 1.96, 35.33], [-15.95, 3.84, 34.75], [-14.53, 0.06, 34.01], [-1.17, 2.64, 34.01], [-2.42, 3.84, 33.26], [-15.85, 1.95, 32.69], [-2.2, 1.17, 32.75], [-15.63, 4.95, 32.17], [-14.21, 3.07, 31.43], [-0.85, 0.49, 31.43], [-2.1, 4.95, 30.68], [-15.55, 1.2, 30.07], [-1.88, 1.94, 30.22], [-15.39, 3.89, 29.59], [-13.84, 0.2, 28.96], [-0.63, 2.7, 28.88], [-2.04, 3.78, 28.31], [-15.31, 2.06, 27.49], [-1.73, 1.25, 27.54], [-14.76, 5.09, 27.12], [-13.68, 3.32, 26.49], [-0.3, 0.35, 26.54], [-1.21, 4.51, 26.15], [-0.07, 0.99, 24.84], [-2.68, 1.37, 42.9], [-6.2, 4.66, 42.49], [-4.76, 3.13, 41.58], [-7.34, 0.24, 41.71], [-3.46, 4.83, 41.01], [-6.03, 1.27, 40.59], [-3.23, 1.87, 40.3], [-5.95, 3.89, 39.88], [-4.48, 0.09, 39.17], [-7.21, 2.64, 39.15], [-3.04, 3.88, 38.38], [-5.82, 1.94, 37.88], [-2.85, 1.19, 37.86], [-5.59, 4.95, 37.33], [-4.17, 3.07, 36.59], [-6.84, 0.49, 36.59], [-2.74, 4.95, 35.84], [-5.48, 1.17, 35.27], [-7.87, 1.96, 35.33], [-5.27, 3.84, 34.75], [-3.85, 0.06, 34.01], [-6.51, 2.64, 34.01], [-7.76, 3.84, 33.26], [-5.16, 1.95, 32.69], [-7.55, 1.17, 32.75], [-4.95, 4.95, 32.17], [-3.52, 3.07, 31.43], [-6.2, 0.49, 31.43], [-7.44, 4.95, 30.68], [-4.87, 1.15, 30.09], [-7.27, 1.98, 30.16], [-4.74, 3.81, 29.56], [-3.31, 5.64, 28.89], [-5.98, 2.6, 28.8], [-7.2, 3.63, 27.82], [-4.62, 1.95, 27.42], [-6.72, 0.85, 27.79], [-4.38, 4.88, 26.93], [-3.02, 3.15, 26.25], [-5.54, 0.56, 26.23], [-7.25, 1.12, 25.24], [-4.16, 1.26, 25.03]], "relaxed_positions_A": [[-12.03, 5.24, 8.18], [-10.02, 4.08, 7.5], [-10.02, 2.85, 9.62], [-12.02, 1.43, 9.74], [-12.02, 5.65, 11.74], [-10.02, 4.22, 11.7], [-10.02, 2.83, 13.72], [-12.02, 1.42, 13.72], [-12.02, 0.0, 15.72], [-10.02, 4.25, 15.72], [-10.02, 2.83, 17.73], [-12.02, 1.42, 17.73], [-11.99, 0.02, 19.78], [-10.01, 4.23, 19.78], [-9.98, 2.86, 21.85], [-11.99, 1.36, 21.89], [-12.12, 5.25, 23.68], [-9.8, 4.36, 23.77], [-8.02, 5.24, 8.18], [-6.01, 4.08, 7.5], [-6.01, 2.85, 9.62], [-8.02, 1.43, 9.74], [-8.01, 5.65, 11.74], [-6.01, 4.22, 11.7], [-6.01, 2.83, 13.72], [-8.01, 1.42, 13.72], [-8.01, 0.0, 15.72], [-6.01, 4.25, 15.72], [-6.01, 2.83, 17.73], [-8.01, 1.42, 17.73], [-8.02, 0.04, 19.77], [-6.03, 4.28, 19.76], [-6.0, 2.98, 21.84], [-7.94, 1.51, 21.78], [-7.78, 0.15, 23.79], [-5.95, 4.2, 24.11], [-4.01, 5.24, 8.18], [-2.01, 4.08, 7.5], [-2.0, 2.85, 9.62], [-4.01, 1.43, 9.74], [-4.01, 5.65, 11.74], [-2.0, 4.22, 11.7], [-2.0, 2.83, 13.72], [-4.01, 1.42, 13.72], [-4.01, 0.0, 15.72], [-2.0, 4.25, 15.72], [-2.0, 2.83, 17.73], [-4.01, 1.42, 17.73], [-4.04, 0.01, 19.7], [-2.04, 4.27, 19.66], [-2.07, 2.84, 21.63], [-4.09, 1.49, 21.66], [-4.0, 0.12, 23.63], [-2.17, 4.21, 23.6], [-0.0, 5.24, 8.18], [-14.03, 4.08, 7.5], [-14.02, 2.85, 9.62], [-0.0, 1.43, 9.74], [-16.03, 5.65, 11.74], [-14.02, 4.22, 11.7], [-14.03, 2.83, 13.72], [0.0, 1.42, 13.72], [0.0, 0.0, 15.72], [-14.03, 4.25, 15.72], [-14.03, 2.83, 17.73], [-16.03, 1.42, 17.73], [-16.03, 5.61, 19.66], [-14.0, 4.23, 19.73], [-14.06, 2.7, 21.66], [-0.08, 1.39, 21.58], [-0.1, 5.54, 23.46], [-14.21, 3.98, 23.67], [-8.03, 1.36, 42.96], [-11.55, 4.64, 42.54], [-10.11, 3.12, 41.64], [-12.69, 0.22, 41.76], [-8.81, 4.81, 41.07], [-11.38, 1.25, 40.64], [-8.58, 1.86, 40.36], [-11.3, 3.87, 39.94], [-9.83, 0.08, 39.23], [-12.56, 2.63, 39.21], [-8.39, 3.87, 38.44], [-11.17, 1.92, 37.94], [-8.21, 1.18, 37.92], [-10.94, 4.94, 37.39], [-9.52, 3.06, 36.65], [-12.19, 0.48, 36.65], [-8.09, 4.94, 35.9], [-10.83, 1.16, 35.33], [-13.22, 1.94, 35.39], [-10.62, 3.83, 34.81], [-9.2, 0.04, 34.06], [-11.86, 2.62, 34.07], [-13.11, 3.83, 33.32], [-10.51, 1.94, 32.75], [-12.9, 1.16, 32.8], [-10.3, 4.94, 32.23], [-8.87, 3.06, 31.49], [-11.55, 0.48, 31.48], [-12.79, 4.94, 30.74], [-10.23, 1.17, 30.19], [-12.58, 1.98, 30.19], [-9.97, 3.86, 29.67], [-8.53, 5.65, 28.89], [-11.18, 2.66, 28.91], [-12.29, 4.0, 28.1], [-9.79, 1.83, 27.76], [-12.28, 1.39, 27.57], [-9.62, 4.84, 27.04], [-8.54, 2.95, 26.04], [-10.87, 0.46, 26.44], [-12.33, 5.39, 25.49], [-10.15, 1.57, 25.22], [-13.38, 1.36, 42.96], [-0.86, 4.64, 42.54], [-15.45, 3.12, 41.64], [-2.0, 0.22, 41.76], [-14.15, 4.81, 41.07], [-0.7, 1.25, 40.64], [-13.92, 1.86, 40.36], [-0.61, 3.87, 39.94], [-15.17, 0.08, 39.23], [-1.87, 2.63, 39.21], [-13.73, 3.87, 38.44], [-0.48, 1.92, 37.94], [-13.55, 1.18, 37.92], [-0.26, 4.94, 37.39], [-14.86, 3.06, 36.65], [-1.5, 0.48, 36.65], [-13.43, 4.94, 35.9], [-0.15, 1.16, 35.33], [-2.53, 1.94, 35.39], [-15.96, 3.83, 34.81], [-14.54, 0.04, 34.06], [-1.18, 2.62, 34.07], [-2.43, 3.83, 33.32], [-15.86, 1.94, 32.75], [-2.21, 1.16, 32.8], [-15.64, 4.94, 32.23], [-14.22, 3.06, 31.49], [-0.86, 0.48, 31.48], [-2.1, 4.94, 30.74], [-15.55, 1.18, 30.16], [-1.87, 1.93, 30.28], [-15.4, 3.86, 29.63], [-13.83, 0.18, 28.96], [-0.62, 2.65, 28.92], [-2.02, 3.74, 28.35], [-15.27, 1.98, 27.58], [-1.69, 1.2, 27.6], [-14.74, 5.02, 27.13], [-13.67, 3.24, 26.46], [-0.28, 0.29, 26.56], [-1.17, 4.44, 26.17], [-0.06, 0.99, 24.88], [-2.69, 1.36, 42.96], [-6.21, 4.64, 42.54], [-4.77, 3.12, 41.64], [-7.34, 0.22, 41.76], [-3.46, 4.81, 41.07], [-6.04, 1.25, 40.64], [-3.23, 1.86, 40.36], [-5.95, 3.87, 39.94], [-4.48, 0.08, 39.23], [-7.22, 2.63, 39.21], [-3.05, 3.87, 38.44], [-5.83, 1.92, 37.94], [-2.86, 1.18, 37.92], [-5.6, 4.94, 37.39], [-4.17, 3.06, 36.65], [-6.85, 0.48, 36.65], [-2.75, 4.94, 35.9], [-5.49, 1.16, 35.33], [-7.87, 1.94, 35.39], [-5.28, 3.83, 34.81], [-3.85, 0.04, 34.06], [-6.52, 2.62, 34.07], [-7.77, 3.83, 33.32], [-5.17, 1.94, 32.75], [-7.56, 1.16, 32.8], [-4.96, 4.94, 32.23], [-3.53, 3.06, 31.49], [-6.2, 0.48, 31.48], [-7.45, 4.94, 30.74], [-4.87, 1.13, 30.17], [-7.25, 1.95, 30.23], [-4.74, 3.78, 29.61], [-3.33, 5.63, 28.89], [-5.96, 2.56, 28.84], [-7.18, 3.62, 27.91], [-4.59, 1.9, 27.49], [-6.7, 0.83, 27.83], [-4.39, 4.84, 26.95], [-3.01, 3.11, 26.24], [-5.53, 0.53, 26.24], [-7.21, 1.09, 25.27], [-4.14, 1.25, 25.08]], "largest_force_eV_per_A": 0.053}, "notes_on_the_results": {"warnings": ["In the slab of GdTaO₄, the elements' potentials have shifted from the bulk's by amounts that differ by 0.45 eV, and their mean places its edges.", "GdTaO₄'s bare levels, and so the dipole, are those of its partly filled plane, and may be far from a real surface's. So may the line-up, where the crystals hardly bond.", "The joined cell has rearranged, moving an atom of O in GdTaO₄ by 1.9 Å, and another search could end elsewhere.", "Alone, the slab of GdTaO₄ has rearranged, moving an atom of O by 2.3 Å. Its bare levels are that slab's, and the work is measured against it."]}, "run_times": ["structure search with the learned potential PET-MAD and D3 (198 atoms): 455 s on 16 vCPUs (Intel Xeon).", "r²SCAN+rVV10 potentials and edges of a bulk crystal in our DFT code (2 atoms): 4 s on 16 vCPUs (AMD EPYC).", "HSE06 band edges of a bulk crystal in our DFT code (2 atoms): 6 s on 16 vCPUs (AMD EPYC).", "r²SCAN+rVV10 potentials and edges of a bulk crystal in our DFT code (12 atoms): 5 s on 16 vCPUs (AMD EPYC).", "HSE06 band edges of a bulk crystal in our DFT code (12 atoms): 31 s on 16 vCPUs (AMD EPYC).", "r²SCAN+rVV10 relaxation of a slab in our DFT code, 3 runs (126 to 198 atoms): 600 to 4,432 s each on 16 vCPUs (AMD EPYC).", "r²SCAN+rVV10 single point of a slab in our DFT code, 2 runs (126 to 198 atoms): 226 to 1,444 s each on 16 vCPUs (AMD EPYC, Intel Xeon).", "r²SCAN+rVV10 relaxation of a slab in our DFT code (72 atoms): 87 s on 16 vCPUs (Intel Xeon).", "r²SCAN+rVV10 single point of a slab in our DFT code (72 atoms): 43 s on 16 vCPUs (AMD EPYC)."]}